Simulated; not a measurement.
{"series": "Adsorption of compounds of Zr on bare CoSi₂(111), ending in a Si–Co–Si trilayer", "what_changes": "the ligands", "about": "These values are gathered from the members' own records, and the series may have further members that aren't given here. A pair of members is compared in the methods that have both. The methods disagree on it if two put it in opposite orders, each by more than any stated margin, and it's otherwise too close to tell if one is within that margin. Signs are counted likewise. A percentage is null where the mean size is within the margin. Agreement between methods doesn't show that they're right.", "quantities": [{"quantity": "adsorption energy, in eV", "methods_and_checks": ["Plane-wave PAW DFT, with one adsorbate in a periodic slab's cell. A learned potential proposed the poses, r²SCAN+rVV10 relaxed the best, and the other functionals took its lowest structure, which they relaxed again on metals and left as it was elsewhere, so another form may be lower in them. Each value is for the lowest structure found in which the adsorbate stays whole, counted from the clean slab and the free adsorbate, and is negative for binding. A member that reacted in every start, or in effect in its lowest structure, is missing. Reactions weren't searched for and no barrier was calculated, so a member with no remark on a lower product may be only metastable too. Members can also differ in their cell, as each one's coverage shows, and unlike surfaces in their slab's thickness and in how fully they're ended."], "members": [{"member": "ZrCl4", "note": "0.9 per nm²; Zr bonded to the surface's Co at 2.63 Å; the search also met a lower product of a reaction, at -1.79 eV in r²SCAN+rVV10; its class is unchecked against measurements", "r²SCAN+rVV10": -1.25, "rev-vdW-DF2": -0.99, "vdW-DF2": -0.31}, {"member": "Zr(NMe2)4", "note": "0.9 per nm²; N bonded to the surface's Si at 1.86 Å; its class is unchecked against measurements", "r²SCAN+rVV10": -4.2, "rev-vdW-DF2": -3.59, "vdW-DF2": -1.62}, {"member": "ZrCp(NMe2)3", "note": "0.9 per nm²; N bonded to the surface's Si at 1.86 Å, with 4 Zr–C bonds much stretched; its class is unchecked against measurements; its own record has a doubt", "r²SCAN+rVV10": -2.95, "rev-vdW-DF2": -2.42, "vdW-DF2": -0.72}, {"member": "Zr(NEtMe)4", "note": "0.9 per nm²; N bonded to the surface's Si at 1.87 Å; its class is unchecked against measurements", "r²SCAN+rVV10": -3.97, "rev-vdW-DF2": -3.38, "vdW-DF2": -1.33}], "agreement": {"margin": 0.05, "all methods": {"on_each_member's_sign": {"agree": 4, "disagree": 0}, "on_each_pair's_order": {"agree": 6, "disagree": 0}}, "rev-vdW-DF2 against r²SCAN+rVV10": {"on_each_member's_sign": {"agree": 4, "disagree": 0}, "on_each_pair's_order": {"agree": 6, "disagree": 0}, "mean_difference": 0.498, "mean_absolute_difference_as_percent_of_the_mean_size": 16.1, "mean_absolute_difference_in_changes_between_members_as_percent_of_their_mean_size": 11.2}, "vdW-DF2 against r²SCAN+rVV10": {"on_each_member's_sign": {"agree": 4, "disagree": 0}, "on_each_pair's_order": {"agree": 6, "disagree": 0}, "mean_difference": 2.1, "mean_absolute_difference_as_percent_of_the_mean_size": 67.8, "mean_absolute_difference_in_changes_between_members_as_percent_of_their_mean_size": 55.2}}}]}